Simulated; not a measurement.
{"material": "F-43m AlAs(110) on C2/m Ga₂O₃(100)", "family": "junctions of semiconductors and insulators", "design": {"substrate": "Ga2O3", "film": "AlAs", "fit": 1}, "method": "One abrupt interface between two stoichiometric slabs in vacuum, at 0 K, with the film strained to the substrate. Indices are on the axes of each space group's standard setting. Each crystal was relaxed beforehand in r²SCAN+rVV10 in VASP. The learned potential PET-MAD ranked its faces and endings, and with D3 chose the arrangement, and but for magnetic metals and some other magnets set the film's thinning and inner displacements and each slab's far face, which DFT holds as they are. r²SCAN+rVV10 in our DFT code (PAW, 480 eV, dipole correction) relaxed up to 6 Å on each side of the interface, and the same atoms of each slab alone, for up to three pairs of endings. The values are those of the pair with the highest work of separation less the cost of its two cuts, which is the potential's less what the bare slabs gain in DFT. Band edges are those of the unstrained bulk crystals in HSE06, plus any spin–orbit shift from r²SCAN in VASP, lined up by the atoms' potentials in each slab's middle, and followed to the interface along any field there.", "check_against_measurements": {"summary": "The valence offsets were compared with published measurements on 103 pairs, whatever face was measured, and the conduction offsets on 40, many of them derived from measured gaps. They were 0.91 and 0.93 eV off (root mean square). Half of the valence offsets were within 0.38 eV, but 19 missed by over 1 eV, and the worst by 3.9 eV. Sorted afterwards, those with a face that is said to be made neutral by a partly filled plane, or with a warning of a field, did no better than predicting no change, and those with a gap of over 6 eV were about 1.2 eV off. The work and the dipole are unchecked. About a fifth of the library was added after this comparison: most of its magnets, ordered alloys and semimetals, every crystal of over 24 atoms, and those with Pr, Nd or a noble gas.", "properties": {"valence offset": {"bar": "missed, with a mean error in a change of 0.92 eV, against a bar of 0.35 and 1.76 for predicting no change", "least_change_taken_as_resolved": "0.95 eV"}, "conduction offset": {"bar": "missed, with a mean error in a change of 0.70 eV, against a bar of 0.35 and 1.42 for predicting no change", "least_change_taken_as_resolved": "0.95 eV"}}}, "known_limit": "Our DFT code often warns that a k-mesh, which is shifted off Γ, lacks the crystal's symmetry. For 107 bulk crystals with that warning, the HSE06 gaps were within 0.1 eV of VASP's. Its effect on the slabs is untested.", "warnings": ["Nothing tests how far the two crystals would react in time, or whether this interface could be grown. Other faces, endings or oxygen contents can give very different values."], "substrate": {"formula": "Ga2O3", "space_group": "C2/m", "lattice_lengths_A": [12.235, 3.04, 5.807], "face": "(100)", "cells_in_the_ending": 1, "outer_planes_before_relaxing": "GaO₂, Ga at 1.0 Å, O₂ at 2.1 Å", "on_the_relaxed_bare_face": "each element's outermost atom lies at a depth of 0.0 Å for O and 0.3 Å for Ga", "hse06_gap_eV": 4.17, "r2scan_rvv10_gap_without_spin_orbit_coupling_eV": 2.97, "spin_orbit_coupling_included": true, "bare_ionisation_energy_eV": 8.14, "bare_electron_affinity_eV": 3.97}, "film": {"formula": "AlAs", "space_group": "F-43m", "lattice_lengths_A": [5.667, 5.667, 5.667], "face": "(110)", "cells_in_the_ending": 1, "outer_planes_before_relaxing": "AlAs, AlAs at 2.0 Å", "on_the_relaxed_bare_face": "each element's outermost atom lies at a depth of 0.0 Å for As and 0.7 Å for Al", "note": "The lattice lengths are the unstrained crystal's, and the bare levels the strained film's.", "hse06_gap_eV": 1.98, "r2scan_rvv10_gap_without_spin_orbit_coupling_eV": 1.76, "spin_orbit_coupling_included": true, "bare_ionisation_energy_eV": 5.83, "bare_electron_affinity_eV": 3.85}, "fit": "3 cells of AlAs(110) on 4 of Ga₂O₃(100), with [001] along [001], in 70.6 Å² and 214 atoms; the film is strained by +2.5% and +1.1% in the plane and −1.0% along its normal", "values": {"valence_offset_eV": 2.89, "conduction_offset_eV": 0.7, "work_of_separation_J_per_m2": 0.83, "shortest_distance_across_A": 1.82, "interface_dipole_eV": 0.58, "alignment": "staggered (type II), with the lower conduction edge in Ga₂O₃ and the higher valence edge in AlAs"}, "standard_errors": {}, "definitions": {"valence_offset_eV": "The film's valence edge less the substrate's.", "conduction_offset_eV": "The film's conduction edge less the substrate's.", "work_of_separation_J_per_m2": "The energy to part the interface into two relaxed slabs, with the film still strained.", "shortest_distance_across_A": "The shortest distance between an atom of the substrate and one of the film.", "interface_dipole_eV": "How far joining raises the film's levels against the substrate's, from where a common vacuum level puts them."}, "search": ["the learned potential PET-MAD, with D3's dispersion, relaxed 32 placings, and has a work of separation of 0.83 J/m² for this one", "Ga₂O₃ ends, before relaxing and in one cell of its face, in GaO₂, Ga at 1.0 Å, O₂ at 2.1 Å", "AlAs ends, before relaxing and in one cell of its face, in AlAs, AlAs at 2.0 Å"], "other_endings": [], "bonding": "shortest distance across 1.82 Å (Al–O, the film's atom first); contacts within 1.17 times their covalent radii and 0.7 Å of both atoms' shortest: Al–O 4.2 per nm² at 1.82–1.83 Å, As–Ga 4.2 per nm² at 2.41–2.77 Å", "structure": {"cell_A": [[0.0, 5.807, 0.0], [-12.159, 0.0, 0.0], [0.0, 0.0, 53.76]], "symbols": "O O Ga Ga O O Ga Ga O O O O Ga Ga O O Ga Ga O O O O Ga Ga O O Ga Ga O O O O Ga Ga O O Ga Ga O O O O Ga Ga O O Ga Ga O O O O Ga Ga O O Ga Ga O O O O Ga Ga O O Ga Ga O O O O Ga Ga O O Ga Ga O O O O Ga Ga O O Ga Ga O O O O Ga Ga O O Ga Ga O O O O Ga Ga O O Ga Ga O O O O Ga Ga O O Ga Ga O O O O Ga Ga O O Ga Ga O O O O Ga Ga O O Ga Ga O O O O Ga Ga O O Ga Ga O O O O Ga Ga O O Ga Ga O O Al As Al As Al As Al As Al As Al As Al As Al As Al As Al As Al As Al As Al As Al As Al As Al As Al As Al As Al As Al As Al As Al As Al As Al As Al As Al As Al As", "substrate_atoms": 160, "positions_from_the_learned_potential_A": [[-7.6, 1.22, 6.89], [-7.6, 4.52, 6.91], [-9.12, 5.78, 7.16], [-7.6, 2.87, 7.76], [-9.12, 2.85, 8.83], [-9.12, 5.8, 9.05], [-7.6, 5.77, 10.07], [-6.08, 2.96, 10.78], [-7.6, 4.15, 10.91], [-7.6, 1.57, 10.98], [-9.12, 2.75, 12.8], [-6.08, 0.14, 12.89], [-7.6, 1.35, 12.97], [-9.12, 4.34, 13.77], [-7.6, 4.3, 14.81], [-7.6, 1.48, 14.9], [-9.12, 1.44, 15.94], [-7.6, 4.43, 16.74], [-9.12, 5.64, 16.82], [-9.12, 3.03, 16.91], [-7.6, 4.21, 18.74], [-7.6, 1.6, 18.83], [-9.12, 2.81, 18.91], [-7.6, 5.8, 19.72], [-9.12, 5.76, 20.75], [-9.12, 2.94, 20.84], [-7.6, 2.9, 21.88], [-6.08, 0.08, 22.68], [-7.6, 1.29, 22.76], [-7.6, 4.49, 22.85], [-9.13, 5.69, 24.77], [-6.15, 3.04, 24.75], [-7.61, 4.28, 24.86], [-9.13, 1.44, 25.82], [-7.59, 1.35, 26.86], [-7.54, 4.41, 26.86], [-9.08, 4.4, 27.85], [-7.57, 1.64, 28.81], [-9.1, 2.79, 28.76], [-8.87, 5.72, 29.12], [-4.56, 1.22, 6.89], [-4.56, 4.52, 6.91], [-6.08, 5.78, 7.16], [-4.56, 2.87, 7.76], [-6.08, 2.85, 8.83], [-6.08, 5.8, 9.05], [-4.56, 5.77, 10.07], [-3.04, 2.96, 10.78], [-4.56, 4.15, 10.91], [-4.56, 1.57, 10.98], [-6.08, 2.75, 12.8], [-3.04, 0.14, 12.89], [-4.56, 1.35, 12.97], [-6.08, 4.34, 13.77], [-4.56, 4.3, 14.81], [-4.56, 1.48, 14.9], [-6.08, 1.44, 15.94], [-4.56, 4.43, 16.74], [-6.08, 5.64, 16.82], [-6.08, 3.03, 16.91], [-4.56, 4.21, 18.74], [-4.56, 1.6, 18.83], [-6.08, 2.81, 18.91], [-4.56, 5.8, 19.72], [-6.08, 5.76, 20.75], [-6.08, 2.94, 20.84], [-4.56, 2.9, 21.88], [-3.04, 0.08, 22.68], [-4.56, 1.29, 22.76], [-4.56, 4.49, 22.85], [-6.14, 5.66, 24.67], [-3.03, 3.05, 24.72], [-4.58, 4.22, 24.78], [-6.17, 1.44, 25.62], [-4.59, 1.42, 26.51], [-4.61, 4.41, 26.65], [-5.99, 4.33, 27.83], [-4.47, 1.52, 28.37], [-5.96, 2.67, 28.63], [-5.58, 5.67, 29.06], [-1.52, 1.22, 6.89], [-1.52, 4.52, 6.91], [-3.04, 5.78, 7.16], [-1.52, 2.87, 7.76], [-3.04, 2.85, 8.83], [-3.04, 5.8, 9.05], [-1.52, 5.77, 10.07], [-0.0, 2.96, 10.78], [-1.52, 4.15, 10.91], [-1.52, 1.57, 10.98], [-3.04, 2.75, 12.8], [-0.0, 0.14, 12.89], [-1.52, 1.35, 12.97], [-3.04, 4.34, 13.77], [-1.52, 4.3, 14.81], [-1.52, 1.48, 14.9], [-3.04, 1.44, 15.94], [-1.52, 4.43, 16.74], [-3.04, 5.64, 16.82], [-3.04, 3.03, 16.91], [-1.52, 4.21, 18.74], [-1.52, 1.6, 18.83], [-3.04, 2.81, 18.91], [-1.52, 5.8, 19.72], [-3.04, 5.76, 20.75], [-3.04, 2.94, 20.84], [-1.52, 2.9, 21.88], [-0.0, 0.08, 22.68], [-1.52, 1.29, 22.76], [-1.52, 4.49, 22.85], [-3.03, 5.64, 24.65], [-12.09, 3.05, 24.8], [-1.5, 4.24, 24.78], [-3.02, 1.43, 25.56], [-1.5, 1.44, 26.62], [-1.48, 4.42, 26.66], [-3.05, 4.44, 27.59], [-1.68, 1.55, 28.54], [-3.09, 2.87, 28.5], [-3.07, 0.24, 28.41], [-10.64, 1.22, 6.89], [-10.64, 4.52, 6.91], [-0.0, 5.78, 7.16], [-10.64, 2.87, 7.76], [-0.0, 2.85, 8.83], [-0.0, 5.8, 9.05], [-10.64, 5.77, 10.07], [-9.12, 2.96, 10.78], [-10.64, 4.15, 10.91], [-10.64, 1.57, 10.98], [-12.16, 2.75, 12.8], [-9.12, 0.14, 12.89], [-10.64, 1.35, 12.97], [-12.16, 4.34, 13.77], [-10.64, 4.3, 14.81], [-10.64, 1.48, 14.9], [-12.16, 1.44, 15.94], [-10.64, 4.43, 16.74], [-12.16, 5.64, 16.82], [-12.16, 3.03, 16.91], [-10.64, 4.21, 18.74], [-10.64, 1.6, 18.83], [-12.16, 2.81, 18.91], [-10.64, 5.8, 19.72], [-12.16, 5.76, 20.75], [-12.16, 2.94, 20.84], [-10.64, 2.9, 21.88], [-9.12, 0.08, 22.68], [-10.64, 1.29, 22.76], [-10.64, 4.49, 22.85], [-12.1, 5.68, 24.7], [-9.13, 3.06, 24.96], [-10.63, 4.3, 24.88], [-12.1, 1.45, 25.68], [-10.66, 1.37, 26.9], [-10.65, 4.44, 26.92], [-0.09, 4.38, 27.83], [-10.71, 1.8, 28.81], [-0.17, 2.75, 28.7], [-0.47, 5.69, 29.07], [-9.0, 0.32, 46.21], [-11.03, 1.48, 46.87], [-11.02, 2.79, 44.79], [-9.0, 4.23, 44.7], [-8.99, 5.72, 42.71], [-11.02, 1.36, 42.75], [-11.02, 2.8, 40.75], [-9.0, 4.24, 40.75], [-8.99, 5.7, 38.77], [-11.02, 1.33, 38.77], [-11.02, 2.8, 36.78], [-9.0, 4.24, 36.78], [-8.99, 5.72, 34.8], [-11.03, 1.31, 34.84], [-11.01, 2.84, 32.92], [-9.0, 4.21, 32.85], [-8.96, 5.75, 30.94], [-10.96, 1.23, 31.15], [-0.89, 0.32, 46.21], [-2.92, 1.48, 46.87], [-2.91, 2.79, 44.79], [-0.89, 4.23, 44.7], [-0.89, 5.72, 42.71], [-2.91, 1.36, 42.75], [-2.92, 2.8, 40.75], [-0.89, 4.24, 40.75], [-0.89, 5.7, 38.77], [-2.92, 1.33, 38.77], [-2.92, 2.8, 36.78], [-0.89, 4.24, 36.78], [-0.9, 5.68, 34.76], [-2.91, 1.33, 34.83], [-2.92, 2.77, 32.83], [-0.89, 4.18, 32.77], [-0.83, 5.75, 30.85], [-2.89, 1.22, 31.03], [-4.95, 0.32, 46.21], [-6.97, 1.48, 46.87], [-6.97, 2.79, 44.79], [-4.94, 4.23, 44.7], [-4.94, 5.72, 42.71], [-6.97, 1.36, 42.75], [-6.97, 2.8, 40.75], [-4.94, 4.24, 40.75], [-4.94, 5.7, 38.77], [-6.97, 1.33, 38.77], [-6.97, 2.8, 36.78], [-4.94, 4.24, 36.78], [-4.92, 5.69, 34.77], [-6.95, 1.32, 34.85], [-6.97, 2.88, 32.97], [-4.93, 4.22, 32.76], [-5.06, 5.81, 30.82], [-7.05, 1.32, 31.19]], "relaxed_positions_A": [[-7.6, 1.22, 6.89], [-7.6, 4.52, 6.91], [-9.12, 5.78, 7.16], [-7.6, 2.87, 7.76], [-9.12, 2.85, 8.83], [-9.12, 5.8, 9.05], [-7.6, 5.77, 10.07], [-6.08, 2.96, 10.78], [-7.6, 4.15, 10.91], [-7.6, 1.57, 10.98], [-9.12, 2.75, 12.8], [-6.08, 0.14, 12.89], [-7.6, 1.35, 12.97], [-9.12, 4.34, 13.77], [-7.6, 4.3, 14.81], [-7.6, 1.48, 14.9], [-9.12, 1.44, 15.94], [-7.6, 4.43, 16.74], [-9.12, 5.64, 16.82], [-9.12, 3.03, 16.91], [-7.6, 4.21, 18.74], [-7.6, 1.6, 18.83], [-9.12, 2.81, 18.91], [-7.6, 5.8, 19.72], [-9.12, 5.76, 20.75], [-9.12, 2.94, 20.84], [-7.6, 2.9, 21.88], [-6.08, 0.08, 22.68], [-7.6, 1.29, 22.76], [-7.6, 4.49, 22.85], [-9.13, 5.69, 24.75], [-6.15, 3.04, 24.72], [-7.6, 4.28, 24.88], [-9.13, 1.44, 25.82], [-7.59, 1.36, 26.84], [-7.54, 4.41, 26.84], [-9.07, 4.4, 27.84], [-7.58, 1.65, 28.83], [-9.11, 2.78, 28.73], [-8.83, 5.69, 29.13], [-4.56, 1.22, 6.89], [-4.56, 4.52, 6.91], [-6.08, 5.78, 7.16], [-4.56, 2.87, 7.76], [-6.08, 2.85, 8.83], [-6.08, 5.8, 9.05], [-4.56, 5.77, 10.07], [-3.04, 2.96, 10.78], [-4.56, 4.15, 10.91], [-4.56, 1.57, 10.98], [-6.08, 2.75, 12.8], [-3.04, 0.14, 12.89], [-4.56, 1.35, 12.97], [-6.08, 4.34, 13.77], [-4.56, 4.3, 14.81], [-4.56, 1.48, 14.9], [-6.08, 1.44, 15.94], [-4.56, 4.43, 16.74], [-6.08, 5.64, 16.82], [-6.08, 3.03, 16.91], [-4.56, 4.21, 18.74], [-4.56, 1.6, 18.83], [-6.08, 2.81, 18.91], [-4.56, 5.8, 19.72], [-6.08, 5.76, 20.75], [-6.08, 2.94, 20.84], [-4.56, 2.9, 21.88], [-3.04, 0.08, 22.68], [-4.56, 1.29, 22.76], [-4.56, 4.49, 22.85], [-6.14, 5.66, 24.66], [-3.03, 3.04, 24.7], [-4.58, 4.21, 24.79], [-6.17, 1.44, 25.63], [-4.6, 1.44, 26.52], [-4.61, 4.41, 26.64], [-5.99, 4.32, 27.83], [-4.47, 1.52, 28.4], [-5.97, 2.66, 28.61], [-5.54, 5.64, 29.07], [-1.52, 1.22, 6.89], [-1.52, 4.52, 6.91], [-3.04, 5.78, 7.16], [-1.52, 2.87, 7.76], [-3.04, 2.85, 8.83], [-3.04, 5.8, 9.05], [-1.52, 5.77, 10.07], [-0.0, 2.96, 10.78], [-1.52, 4.15, 10.91], [-1.52, 1.57, 10.98], [-3.04, 2.75, 12.8], [0.0, 0.14, 12.89], [-1.52, 1.35, 12.97], [-3.04, 4.34, 13.77], [-1.52, 4.3, 14.81], [-1.52, 1.48, 14.9], [-3.04, 1.44, 15.94], [-1.52, 4.43, 16.74], [-3.04, 5.64, 16.82], [-3.04, 3.03, 16.91], [-1.52, 4.21, 18.74], [-1.52, 1.6, 18.83], [-3.04, 2.81, 18.91], [-1.52, 5.8, 19.72], [-3.04, 5.76, 20.75], [-3.04, 2.94, 20.84], [-1.52, 2.9, 21.88], [0.0, 0.08, 22.68], [-1.52, 1.29, 22.76], [-1.52, 4.49, 22.85], [-3.03, 5.64, 24.64], [-12.09, 3.05, 24.78], [-1.5, 4.23, 24.79], [-3.02, 1.43, 25.58], [-1.5, 1.46, 26.61], [-1.48, 4.42, 26.65], [-3.05, 4.44, 27.6], [-1.67, 1.56, 28.55], [-3.1, 2.87, 28.5], [-3.06, 0.26, 28.36], [-10.64, 1.22, 6.89], [-10.64, 4.52, 6.91], [-0.0, 5.78, 7.16], [-10.64, 2.87, 7.76], [-0.0, 2.85, 8.83], [-0.0, 5.8, 9.05], [-10.64, 5.77, 10.07], [-9.12, 2.96, 10.78], [-10.64, 4.15, 10.91], [-10.64, 1.57, 10.98], [-12.16, 2.75, 12.8], [-9.12, 0.14, 12.89], [-10.64, 1.35, 12.97], [-12.16, 4.34, 13.77], [-10.64, 4.3, 14.81], [-10.64, 1.48, 14.9], [-12.16, 1.44, 15.94], [-10.64, 4.43, 16.74], [-12.16, 5.64, 16.82], [-12.16, 3.03, 16.91], [-10.64, 4.21, 18.74], [-10.64, 1.6, 18.83], [-12.16, 2.81, 18.91], [-10.64, 5.8, 19.72], [-12.16, 5.76, 20.75], [-12.16, 2.94, 20.84], [-10.64, 2.9, 21.88], [-9.12, 0.08, 22.68], [-10.64, 1.29, 22.76], [-10.64, 4.49, 22.85], [-12.1, 5.68, 24.68], [-9.13, 3.06, 24.93], [-10.63, 4.3, 24.9], [-12.1, 1.45, 25.68], [-10.66, 1.38, 26.89], [-10.65, 4.45, 26.9], [-0.09, 4.38, 27.83], [-10.72, 1.8, 28.82], [-0.17, 2.75, 28.68], [-0.5, 5.67, 29.07], [-8.99, 0.3, 46.23], [-11.02, 1.46, 46.89], [-11.01, 2.77, 44.81], [-8.99, 4.21, 44.72], [-8.98, 5.7, 42.73], [-11.01, 1.34, 42.76], [-11.01, 2.78, 40.77], [-8.99, 4.22, 40.77], [-8.99, 5.68, 38.79], [-11.01, 1.31, 38.79], [-11.01, 2.78, 36.8], [-8.99, 4.22, 36.8], [-8.99, 5.7, 34.82], [-11.03, 1.29, 34.85], [-11.0, 2.81, 32.94], [-8.99, 4.19, 32.87], [-8.95, 5.7, 30.95], [-10.95, 1.19, 31.14], [-0.88, 0.3, 46.23], [-2.91, 1.46, 46.89], [-2.91, 2.77, 44.81], [-0.88, 4.21, 44.72], [-0.88, 5.7, 42.73], [-2.91, 1.34, 42.76], [-2.91, 2.78, 40.77], [-0.88, 4.22, 40.77], [-0.88, 5.68, 38.79], [-2.91, 1.31, 38.79], [-2.91, 2.78, 36.8], [-0.88, 4.22, 36.8], [-0.9, 5.66, 34.78], [-2.91, 1.31, 34.84], [-2.91, 2.75, 32.84], [-0.88, 4.16, 32.77], [-0.83, 5.72, 30.86], [-2.9, 1.19, 31.01], [-4.94, 0.3, 46.23], [-6.96, 1.46, 46.89], [-6.96, 2.77, 44.81], [-4.93, 4.21, 44.72], [-4.93, 5.7, 42.73], [-6.96, 1.34, 42.76], [-6.96, 2.78, 40.77], [-4.93, 4.22, 40.77], [-4.93, 5.68, 38.79], [-6.96, 1.31, 38.79], [-6.96, 2.78, 36.8], [-4.93, 4.22, 36.8], [-4.91, 5.67, 34.79], [-6.94, 1.29, 34.87], [-6.96, 2.86, 32.99], [-4.92, 4.2, 32.76], [-5.06, 5.76, 30.83], [-7.05, 1.3, 31.2]], "largest_force_eV_per_A": 0.046}, "run_times": ["structure search with the learned potential PET-MAD and D3 (214 atoms): 546 s on 16 vCPUs (AMD EPYC).", "r²SCAN+rVV10 potentials and edges of a bulk crystal in our DFT code, 2 runs (2 to 10 atoms): 4 to 6 s each on 16 vCPUs (AMD EPYC).", "HSE06 band edges of a bulk crystal in our DFT code, 2 runs (2 to 10 atoms): 6 to 10 s each on 16 vCPUs (AMD EPYC).", "r²SCAN+rVV10 relaxation of a slab in our DFT code, 3 runs (54 to 214 atoms): 22 to 1,110 s each on 16 vCPUs (AMD EPYC).", "r²SCAN+rVV10 single point of a slab in our DFT code, 3 runs (54 to 214 atoms): 19 to 235 s each on 16 vCPUs (AMD EPYC)."]}